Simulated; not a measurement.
{"series": "Reactions with SiH4 in the gas: addition, by its H–SiH3, at a precursor's (CH3)3CN", "what_changes": "the precursor, which may be a fragment of one or the product of its earlier exchanges, and may never have been made", "about": "These values are gathered from the members' own records, and the series may have further members that aren't given here. A pair of members is compared in the methods that have both. The methods disagree on it if two put it in opposite orders, each by more than any stated margin, and it's otherwise too close to tell if one is within that margin. Signs are counted likewise. A percentage is null where the mean size is within the margin. Agreement between methods doesn't show that they're right.", "quantities": [{"quantity": "the reaction's enthalpy at 298 K, in kJ/mol", "methods_and_checks": ["Single points in def2-TZVPD in PySCF, on ωB97X-D3(BJ) structures (or in a few cases ωB97X-V's) that the learned potential OrbMol-v2 proposed, with harmonic thermal terms. Each is one reaction of free molecules in the gas, which was listed by rule, and the pair may react faster in another way. Against measurements on small molecules, ωB97M-V missed three of our five marks. Its reaction enthalpies are off by 7 kJ/mol on average (8%) in 27 cases with no transition metal, which passed, and by 20 (24%) in 14 with one, which missed. Its 16 rates of abstraction are off threefold on average, which passed. Its 12 other rates are off twentyfold, and their changes between like cases by 106%, which missed. The worst are its only two of transition metals: Ti(NMe2)4 with NH3 is ten million times too slow, for no known reason, and Fe(CO)4 with H2, which changes spin, 20,000 times too fast. Its 20 activation energies are off by 7 kJ/mol (42%), which missed. In that order CCSD(T), which lacks that Ti case, is off by 6%, 16%, elevenfold, eightfold and 21%. Four more cases have no calculated rate. Nearly all the rates are of silanes and germanes, and none is of Mo, W, Ru, Rh or Ir, nor of an exchange between centres, a silylation, an addition to an oxo or a transfer of O."], "members": [{"member": "Mo((CH3)3CN)2(N(CH3)2)2 + SiH4 → Mo((CH3)3CNH)((CH3)3CN)(N(CH3)2)2(SiH3)", "note": "Its own record has doubts.", "ωB97M-V": 25.0, "PW6B95-D3(BJ)": 25.4, "PBE0-D3(BJ)": 20.1, "r²SCAN-D4": 33.4}, {"member": "Mo((CH3)3CN)2Cl2 + SiH4 → Mo((CH3)3CNH)((CH3)3CN)(SiH3)Cl2", "note": "Its own record has doubts.", "ωB97M-V": -17.4, "PW6B95-D3(BJ)": -13.4, "PBE0-D3(BJ)": -18.3, "r²SCAN-D4": 1.4}, {"member": "Nb((CH3)3CN)(N(CH3)2)3 + SiH4 → Nb((CH3)3CNH)(N(CH3)2)3(SiH3)", "note": "Its own record has doubts.", "ωB97M-V": 31.8, "PW6B95-D3(BJ)": 31.3, "PBE0-D3(BJ)": 21.1, "r²SCAN-D4": 28.3}, {"member": "Ta((CH3)3CN)(N(CH3)2)3 + SiH4 → Ta((CH3)3CNH)(N(CH3)2)3(SiH3)", "note": "Its own record has doubts.", "ωB97M-V": 16.8, "PW6B95-D3(BJ)": 17.9, "PBE0-D3(BJ)": 7.6, "r²SCAN-D4": 15.4}, {"member": "W((CH3)3CN)2(N(CH3)2)2 + SiH4 → W((CH3)3CNH)((CH3)3CN)(N(CH3)2)2(SiH3)", "note": "Its own record has doubts.", "ωB97M-V": 25.4, "PW6B95-D3(BJ)": 23.0, "PBE0-D3(BJ)": 17.0, "r²SCAN-D4": 23.0}], "agreement": {"margin": 4.0, "all methods": {"on_each_member's_sign": {"agree": 4, "disagree": 0, "too_close_to_tell": 1}, "on_each_pair's_order": {"agree": 8, "disagree": 1, "too_close_to_tell": 1}}, "PW6B95-D3(BJ) against ωB97M-V": {"on_each_member's_sign": {"agree": 5, "disagree": 0}, "on_each_pair's_order": {"agree": 9, "disagree": 0, "too_close_to_tell": 1}, "mean_difference": 0.52, "mean_absolute_difference_as_percent_of_the_mean_size": 7.2, "mean_absolute_difference_in_changes_between_members_as_percent_of_their_mean_size": 13.5}, "PBE0-D3(BJ) against ωB97M-V": {"on_each_member's_sign": {"agree": 5, "disagree": 0}, "on_each_pair's_order": {"agree": 8, "disagree": 0, "too_close_to_tell": 2}, "mean_difference": -6.82, "mean_absolute_difference_as_percent_of_the_mean_size": 29.3, "mean_absolute_difference_in_changes_between_members_as_percent_of_their_mean_size": 22.3}, "r²SCAN-D4 against ωB97M-V": {"on_each_member's_sign": {"agree": 4, "disagree": 0, "too_close_to_tell": 1}, "on_each_pair's_order": {"agree": 8, "disagree": 1, "too_close_to_tell": 1}, "mean_difference": 3.98, "mean_absolute_difference_as_percent_of_the_mean_size": 29.6, "mean_absolute_difference_in_changes_between_members_as_percent_of_their_mean_size": 51.8}}}, {"quantity": "the enthalpy of the fastest path's highest saddle over the free reactants at 298 K, in kJ/mol", "methods_and_checks": ["Single points in def2-TZVPD in PySCF, on ωB97X-D3(BJ) structures (or in a few cases ωB97X-V's) that the learned potential OrbMol-v2 proposed, with harmonic thermal terms. Each is one reaction of free molecules in the gas, which was listed by rule, and the pair may react faster in another way. Against measurements on small molecules, ωB97M-V missed three of our five marks. Its reaction enthalpies are off by 7 kJ/mol on average (8%) in 27 cases with no transition metal, which passed, and by 20 (24%) in 14 with one, which missed. Its 16 rates of abstraction are off threefold on average, which passed. Its 12 other rates are off twentyfold, and their changes between like cases by 106%, which missed. The worst are its only two of transition metals: Ti(NMe2)4 with NH3 is ten million times too slow, for no known reason, and Fe(CO)4 with H2, which changes spin, 20,000 times too fast. Its 20 activation energies are off by 7 kJ/mol (42%), which missed. In that order CCSD(T), which lacks that Ti case, is off by 6%, 16%, elevenfold, eightfold and 21%. Four more cases have no calculated rate. Nearly all the rates are of silanes and germanes, and none is of Mo, W, Ru, Rh or Ir, nor of an exchange between centres, a silylation, an addition to an oxo or a transfer of O."], "members": [{"member": "Mo((CH3)3CN)2(N(CH3)2)2 + SiH4 → Mo((CH3)3CNH)((CH3)3CN)(N(CH3)2)2(SiH3)", "note": "Its own record has doubts.", "ωB97M-V": 172.9, "PW6B95-D3(BJ)": 161.1, "PBE0-D3(BJ)": 150.3, "r²SCAN-D4": 154.6}, {"member": "Mo((CH3)3CN)2Cl2 + SiH4 → Mo((CH3)3CNH)((CH3)3CN)(SiH3)Cl2", "note": "Its own record has doubts.", "ωB97M-V": 121.5, "PW6B95-D3(BJ)": 116.4, "PBE0-D3(BJ)": 106.3, "r²SCAN-D4": 117.2}, {"member": "Nb((CH3)3CN)(N(CH3)2)3 + SiH4 → Nb((CH3)3CNH)(N(CH3)2)3(SiH3)", "note": "Its own record has doubts.", "ωB97M-V": 132.3, "PW6B95-D3(BJ)": 121.4, "PBE0-D3(BJ)": 104.9, "r²SCAN-D4": 104.5}, {"member": "Ta((CH3)3CN)(N(CH3)2)3 + SiH4 → Ta((CH3)3CNH)(N(CH3)2)3(SiH3)", "note": "Its own record has doubts.", "ωB97M-V": 121.4, "PW6B95-D3(BJ)": 111.9, "PBE0-D3(BJ)": 95.1, "r²SCAN-D4": 95.6}, {"member": "W((CH3)3CN)2(N(CH3)2)2 + SiH4 → W((CH3)3CNH)((CH3)3CN)(N(CH3)2)2(SiH3)", "note": "Its own record has doubts.", "ωB97M-V": 170.4, "PW6B95-D3(BJ)": 158.7, "PBE0-D3(BJ)": 147.4, "r²SCAN-D4": 151.4}], "agreement": {"margin": 4.0, "all methods": {"on_each_member's_sign": {"agree": 5, "disagree": 0}, "on_each_pair's_order": {"agree": 7, "disagree": 1, "too_close_to_tell": 2}}, "PW6B95-D3(BJ) against ωB97M-V": {"on_each_member's_sign": {"agree": 5, "disagree": 0}, "on_each_pair's_order": {"agree": 8, "disagree": 0, "too_close_to_tell": 2}, "mean_difference": -9.8, "mean_absolute_difference_as_percent_of_the_mean_size": 6.8, "mean_absolute_difference_in_changes_between_members_as_percent_of_their_mean_size": 10.3}, "PBE0-D3(BJ) against ωB97M-V": {"on_each_member's_sign": {"agree": 5, "disagree": 0}, "on_each_pair's_order": {"agree": 7, "disagree": 0, "too_close_to_tell": 3}, "mean_difference": -22.9, "mean_absolute_difference_as_percent_of_the_mean_size": 15.9, "mean_absolute_difference_in_changes_between_members_as_percent_of_their_mean_size": 18.5}, "r²SCAN-D4 against ωB97M-V": {"on_each_member's_sign": {"agree": 5, "disagree": 0}, "on_each_pair's_order": {"agree": 7, "disagree": 1, "too_close_to_tell": 2}, "mean_difference": -19.0, "mean_absolute_difference_as_percent_of_the_mean_size": 13.2, "mean_absolute_difference_in_changes_between_members_as_percent_of_their_mean_size": 35.9}}}]}